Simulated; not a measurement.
{"formula": "ZnMnGa4S8", "space_group": "C2", "property": "Bader charges", "method": {"name": "r²SCAN, with Bader's analysis of the density", "program": "our DFT code", "known_error": "In our tests on over 100 crystals, our DFT code's and VASP's mean charges of an element differed by 0.01 e in the median, and by about 0.3 e at most, in perchlorates, where our DFT code's match a calculation with all the electrons."}, "notes": ["Sites are numbered by element in the order of the structure's list, and are given only where an element's atoms differ by 0.05 e or more.", "A Bader charge is not an oxidation state: in a salt it's usually smaller, and in an alloy it also counts how the atoms share the space.", "Our own script averages the atoms' charges, and gives any maximum of the density on a bond between two like atoms of a non-metal or metalloid to those atoms.", "The remaining notes are on the crystal's structure and ground state.", "r²SCAN can choose the wrong magnetic order, or give one to a crystal that really has none."], "caution": "The crystal's structure or ground state is in some doubt; see the notes after the results.", "values": {"mean_charges_e": {"Zn": 0.97, "Mn": 1.23, "Ga": 1.32, "S": -0.94}, "charges_of_unlike_sites_e": {"S1": -0.91, "S2": -0.97, "S3": -0.97, "S4": -0.9}, "mean_basin_volumes_Å3": {"Zn": 13.4, "Mn": 13.9, "Ga": 12.5, "S": 27.8}}, "structure": {"cell": {"a": 7.604, "b": 10.358, "c": 7.605, "beta": 90.03}, "sites": [["Zn", "2a", 0, 0, 0], ["Mn", "2b", 0, 0.4992, 0.5], ["Ga", "2a", 0, 0.4989, 0], ["Ga", "2b", 0, 1.0004, 0.5], ["Ga", "4c", 0.2493, 0.2497, 0.7534], ["S", "4c", 0.001, 0.8708, 0.7453], ["S", "4c", 0.0039, 0.3673, 0.2401], ["S", "4c", 0.241, 0.1322, 0.4994], ["S", "4c", 0.2445, 0.6283, 0.9959]], "relaxed_in": "r²SCAN", "starting_structure": "a guess, made by putting other elements into another crystal's structure, and relaxing or resizing it with learned potentials"}, "ground_state": {"method": "r²SCAN", "program": "our DFT code", "energy_above_hull_meV_per_atom": 1, "magnetic_order": "antiferromagnetic"}, "notes_on_the_results": {"notes": ["The remaining notes are on the crystal's structure and ground state.", "Without a U, the gap in r²SCAN of a compound with moments on an open d shell can be several times too narrow."]}, "run_times": {"this_property": ["Our DFT code, r²SCAN single point with Bader charges (28 atoms, 64 k-points, spin-polarised): 1.7 min on 16 vCPUs (AMD EPYC)."]}}